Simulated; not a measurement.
{"title": "Diffusion of Ar through Ni, as an interstitial", "series": ["Ar in elemental metals, between the sites", "Light impurities in Ni, between the sites"], "method": "Plane-wave PAW DFT in VASP 6.6.1, in a neutral periodic cell of the ideal crystal, of fixed size, with no spin–orbit coupling. The crystal is treated as wholly ferromagnetic, even above its Curie point, and RPBE leads since r²SCAN overstates such metals' magnetism. No other magnetic order was tried. The learned potentials PET-OMat-S 1.0 and PET-MAD-S 1.6 proposed structures and shaped the optimiser's steps, and give none of the values. RPBE relaxed them with quicker settings: a coarse 2×2×2 k-mesh, a smearing of 0.2 eV, a cutoff of 400 eV, and softer PAW datasets, some with fewer semicore shells. Those also gave the guest's force constants, by central differences with the host held still. Its final energies are single points at 500 eV, with the recommended or harder datasets, on a 6×6×6 mesh in the coarse mesh's density (Harris's energy), extrapolated from a smearing of 0.1 eV to none. For those each structure was given any symmetry that it had within 0.1 Å, and stretched to those datasets' lattice, which was relaxed at 800 eV. r²SCAN and PBEsol gave single points at those structures on the coarse mesh, stretched to each one's own lattice, and take RPBE's correction for the mesh and its force constants. Each relaxed its own gases and elements.", "search": "Between them the potentials found 12 forms and tried 100 paths. RPBE's runs on those that could matter numbered 31 for single points, 3 for relaxations and 9 for searches for saddles. Each new saddle that converged was followed down to its ends. Twenty random cases were searched again, harder and from another seed but with the same potentials. They gave no path that was over 0.02 eV (1%) lower. The guest may push out a host atom that stays near, but the crystal has no other defect. In a real film, grain boundaries are often much faster than the lattice.", "definitions": "A migration barrier is the highest saddle of the lowest path found on which the guest can travel without end in those directions, over its lowest form. Directions are on the conventional cell's three axes. The diffusivity is a lone interstitial's, from harmonic transition-state theory for each hop found, summed over the crystal's network of them. It counts only the guest's own vibrations, and leaves out the host's, tunnelling, recrossing, expansion, melting and changes of phase. The theory fails where a barrier is under a few kT, and an error of 0.1 eV is 0.75 decades at 400 °C. The activation energy and D₀ are those of the tangent to ln D against 1/kT. The permeability is the interstitials' steady flux times a film's thickness, with 1 bar of each named gas on one side and no guest on the other. It assumes a dilute solution, surfaces in equilibrium with the gases, and that no compound of the guest forms, so under a reactive gas it's only a coefficient, to be scaled down to the guest's real activity. A relaxation volume is the defect's swelling of the crystal at a fixed shape: the rise in the cell's pressure times its volume, over the bulk modulus for an even scaling of the perfect crystal. A free crystal's can differ much where the crystal is anisotropic or its atoms shift under pressure, and a small one even in sign. The strain energy is roughly what the even swelling would release, and hasn't been taken off.", "known_errors": "We found no sound measurement for this sort of guest and host, so these values are unchecked. In tests, a still finer mesh moved barriers by up to 0.04 eV (3%) in eight cases, harder datasets at 600 eV by up to 0.01 eV (1%) in six, and a self-consistent density by as much in five. The fine mesh's own correction can be 0.2 eV (about 10%), so the path that the coarse one chose may not be quite the lowest. The cell's size wasn't tested. Relaxation volumes come from the coarse mesh, and were up to 12% off for five interstitials, and probably about 20% for copper's vacancy, though one doubtful test gave 50%. A hop that seemed to lie well under the highest had only one single point, which can miss its top.", "doubts": ["Some of these results are doubtful; see the notes after them."], "host": {"name": "Ni", "structure": "face-centred cubic", "space_group": "Fm-3m (225)", "RPBE lattice constants, Å": [3.554, 3.554, 3.554], "RPBE bulk modulus, under a uniform stretch with no relaxation, GPa": 175, "supercell": "108 sites, about 10 Å or more from their images", "moment, μB per atom": {"RPBE": 0.66, "r²SCAN": 0.73, "PBEsol": 0.61}}, "traps": "In RPBE, a vacancy binds this guest by 5.05 eV. With vacancies in equilibrium, RPBE has only about 10^-27 of the guests as interstitials at 400 °C. So a measured diffusivity would be that much lower, unless the guest moves faster with vacancies, which wasn't calculated. Such traps lower the effective diffusivity, but not the steady permeation by interstitials.", "values": {"migration barrier in all three dimensions, eV": {"static": {"RPBE": 0.19, "r²SCAN": 0.29, "PBEsol": 0.19}, "with zero-point energies": {"RPBE": 0.2, "r²SCAN": 0.27, "PBEsol": 0.16}}, "agreement": "RPBE, r²SCAN and PBEsol put the lowest static barrier from 0.19 to 0.29 eV, a spread of 53% of RPBE's value. Only RPBE is at its own minimum and saddle, which may explain part of that.", "diffusivity": {"log₁₀ D, with D in m²/s": {"100 °C": {"RPBE": -10.3, "r²SCAN": -9.9, "PBEsol": -8.5}, "400 °C": {"RPBE": -9.1, "r²SCAN": -8.2, "PBEsol": -7.4}, "800 °C": {"RPBE": -8.6, "r²SCAN": -7.5, "PBEsol": -7.1}}, "activation energy at 400 °C, eV": {"RPBE": 0.19, "r²SCAN": 0.28, "PBEsol": 0.16}, "log₁₀ D₀ at 400 °C, with D₀ in m²/s": {"RPBE": -7.7, "r²SCAN": -6.1, "PBEsol": -6.2}}, "log₁₀ of the permeability, in atoms m⁻¹ s⁻¹": {"under Ar": {"100 °C": {"RPBE": -134.5, "r²SCAN": -141.8, "PBEsol": -134.8}, "400 °C": {"RPBE": -67.4, "r²SCAN": -71.4, "PBEsol": -67.6}, "800 °C": {"RPBE": -36.3, "r²SCAN": -38.8, "PBEsol": -36.4}}}}, "the lowest form, in RPBE": {"form": "The guest is on a site of Ni, 0.03 Å from its centre. Site with no atom of its own within 0.7 Å: Ni (2.5 Å from the guest). An atom of Ni (2.8 Å from the guest) lies off the sites, or shares one. An atom of Ni (2.8 Å from the guest) lies off the sites, or shares one.", "guest's nearest atoms' distances, Å": {"Ni": [2.61, 2.64, 2.64, 2.64, 2.64, 2.65, 2.65, 2.74, 2.74, 2.74, 2.74, 2.79, 2.79]}, "guest's Bader charge, e": -0.14, "guest's Bader volume, Å³": 14.1, "guest's moment, μB": 0.0, "change in the cell's moment, μB": -0.8, "quanta of the guest's vibrations, meV": [20, 21, 21], "relaxation volume, Å³": 33.6, "strain energy of the fixed cell, eV": 0.51, "atoms around the guest (x y z from it, Å)": "Ni -1.84 0.00 -1.84; Ni 0.02 -1.88 -1.85; Ni 0.02 1.88 -1.85; Ni -1.85 -1.88 0.02; Ni -1.85 1.88 0.02; Ni 1.90 0.00 -1.85; Ni -1.85 0.00 1.90; Ni -0.20 -1.97 1.90; Ni -0.20 1.97 1.90; Ni 1.90 -1.97 -0.20; Ni 1.90 1.97 -0.20; Ni 1.84 -1.03 1.84; Ni 1.84 1.03 1.84"}, "the highest saddle for travel in all three dimensions, in RPBE": {"on a hop in which": "the guest moves 1.21 Å", "form": "The guest lies 1.17 Å from the nearest site, which is one of Ni. Site with no atom of its own within 0.7 Å: Ni (1.2 Å from the guest). An atom of Ni (2.1 Å from the guest) lies off the sites, or shares one.", "guest's nearest atoms' distances, Å": {"Ni": [2.06, 2.1, 2.1, 2.35, 2.56, 2.56]}, "guest's Bader charge, e": -0.24, "guest's Bader volume, Å³": 12.4, "guest's moment, μB": 0.04, "change in the cell's moment, μB": -1.2, "quanta of the guest's vibrations across the path, meV": [30, 35], "relaxation volume, Å³": 29.1, "strain energy of the fixed cell, eV": 0.38, "atoms around the guest (x y z from it, Å)": "Ni -0.65 1.85 -0.65; Ni -0.61 -1.04 1.72; Ni 1.72 -1.04 -0.61; Ni 1.47 1.10 1.47; Ni -0.48 -0.86 -2.37; Ni -2.37 -0.86 -0.48; Ni -0.47 -2.67 -0.47; Ni 1.35 1.03 -2.29; Ni -2.29 1.03 1.35; Ni 1.33 -2.60 1.33; Ni -0.45 2.84 1.46; Ni 1.46 2.84 -0.45; Ni -0.47 0.99 3.13; Ni 3.13 0.99 -0.47; Ni -2.25 1.00 -2.25"}, "path": {"about": "These hops can be repeated without end, with any steps between forms that differ by under 0.35 Å, which are taken to have no barrier and aren't listed. Energies here are RPBE's with the quicker settings, which can be 0.1 eV or more off, over form A, which is the lowest. A form with no energy wasn't fully relaxed in DFT, and its shape may be a learned potential's. A is in none of these hops, so the barrier includes their forms' height over it, and reaching them from A may cost more.", "forms": {"A": {"energy, eV": 0.0, "form": "The guest is on a site of Ni, 0.03 Å from its centre. Site with no atom of its own within 0.7 Å: Ni (2.5 Å from the guest). An atom of Ni (2.8 Å from the guest) lies off the sites, or shares one. An atom of Ni (2.8 Å from the guest) lies off the sites, or shares one.", "guest's nearest atoms' distances, Å": {"Ni": [2.61, 2.64, 2.64, 2.64, 2.64, 2.65, 2.65, 2.74, 2.74, 2.74, 2.74, 2.79, 2.79]}}, "B": {"energy, eV": 0.04, "form": "The guest lies 1.54 Å from the nearest site, which is one of Ni.", "guest's nearest atoms' distances, Å": {"Ni": [2.06, 2.06, 2.06, 2.06]}}, "C": {"energy, eV": null, "form": "The guest lies 0.94 Å from the nearest site, which is one of Ni. Site with no atom of its own within 0.7 Å: Ni (0.9 Å from the guest). An atom of Ni (2.1 Å from the guest) lies off the sites, or shares one.", "guest's nearest atoms' distances, Å": {"Ni": [2.07, 2.23, 2.24, 2.26, 2.28]}}}, "hops": [{"from": "B", "to": "C", "in which": "the guest moves 1.21 Å", "top, eV": 0.2}, {"from": "C", "to": "B", "in which": "the guest moves 1.21 Å", "top, eV": 0.2}]}, "notes_on_the_results": {"doubts": ["The fixed cell holds 0.51 eV of strain with the lowest interstitial, and in a larger one its energy would probably be lower by half of that or more.", "The fixed cell holds 0.38 eV of strain with the highest saddle, and in a larger one its energy would probably be lower by half of that or more."]}, "run_times": ["a perfect crystal, relaxed in r²SCAN in VASP, 2 runs (1 atoms): 64 to 125 s each on 32 vCPUs (AMD EPYC).", "a perfect crystal, relaxed in PBEsol in VASP, 2 runs (1 atoms): 43 to 77 s each on 32 vCPUs (AMD EPYC, Intel Xeon).", "a perfect crystal, relaxed in RPBE in VASP, 3 runs (1 atoms): 54 to 93 s each on 32 vCPUs (AMD EPYC).", "a reference gas, relaxed in r²SCAN in VASP, with its vibrations (1 atoms): 55 s on 16 vCPUs (AMD EPYC).", "a reference gas, relaxed in PBEsol in VASP, with its vibrations (1 atoms): 25 s on 16 vCPUs (Intel Xeon).", "a reference gas, relaxed in RPBE in VASP, with its vibrations (1 atoms): 31 s on 16 vCPUs (AMD EPYC).", "single points in RPBE in VASP, with Bader charges by critic2, and RPBE's levels on the fine mesh, 6 runs (108 to 109 atoms): 2,336 to 7,040 s each on 32 vCPUs (AMD EPYC, Intel Xeon).", "a r²SCAN single point in VASP, on the coarse mesh, 6 runs (108 to 109 atoms): 3,512 to 12,247 s each on 16 vCPUs (AMD EPYC, Intel Xeon).", "a PBEsol single point in VASP, on the coarse mesh, 6 runs (108 to 109 atoms): 2,035 to 4,461 s each on 16 vCPUs (AMD EPYC, Intel Xeon).", "a search for forms and paths with the learned potential PET-OMat-S 1.0, which only proposes structures (109 atoms): 601 s on 8 vCPUs (AMD EPYC).", "a search for forms and paths with the learned potential PET-MAD-S 1.6, which only proposes structures (109 atoms): 800 s on 8 vCPUs (AMD EPYC).", "the choice of the next runs, with any further paths from the learned potential PET-OMat-S 1.0, 11 runs: 2 to 42 s each on 4 vCPUs (AMD EPYC, Intel Xeon).", "a RPBE single point in VASP, to screen a proposed structure, 31 runs (109 atoms): 997 to 4,249 s each on 16 vCPUs (AMD EPYC, Intel Xeon).", "a RPBE relaxation in VASP, with the guest's force constants, 3 runs (109 atoms): 3,781 to 5,442 s each on 32 vCPUs (AMD EPYC, Intel Xeon).", "a RPBE search for a saddle in VASP, with the guest's force constants and a descent to its ends, 7 runs (109 atoms): 2,747 to 17,227 s each on 32 vCPUs (AMD EPYC, Intel Xeon).", "a RPBE search for a saddle in VASP, from an elastic band, with the guest's force constants and a descent to its ends, 2 runs (109 atoms): 7,649 to 14,462 s each on 32 vCPUs (AMD EPYC)."]}